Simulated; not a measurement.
{"reaction": "Hf(OH)2Cl2 + H2O → Hf(OH)3Cl + HCl", "what": "Protolysis in the gas: the OH of H2O takes the place of Cl on Hf, and that leaves with its H.", "about": "One reaction of two uncharged molecules in the gas. The first is a precursor for atomic layer or chemical vapour deposition, a fragment of one or the product of its earlier exchanges, and the other a co-reactant, etchant, by-product or radical that it may meet. Such reactions run where doses overlap, and are only analogues of those on a surface. The reaction was listed by rule, so the same pair may react faster in another way, and its molecules may never have been made. Each is taken as a monomer, though some, such as BH3 and many of Al's, dimerise. Formulas show which atoms are joined, and no multiple bonds.", "method": {"program": "PySCF 2.15.1, in Gaussian basis sets with density fitting. Elements beyond Kr have scalar-relativistic core potentials, and lighter ones no relativity.", "search": "The learned potential OrbMol-v2 searched each molecule's shapes, conformers and spins. It sought the path from random guesses with the bonds half made, and by drawing the free molecules together, and followed each saddle down on both sides. Isomers of one complex are taken to interconvert freely.", "structures": "The lowest few forms of each molecule and the lowest path's saddles were relaxed in ωB97X-D3(BJ), in def2-TZVP with def2-SVP on C and H. So were that path's intermediates, and the reactants' complex and the deepest one where the potential binds them by over 34 kJ/mol, in one whole spin. That functional also gave the harmonic vibrations (by finite differences), the dipoles, the Mayer bond orders and the Hirshfeld charges, whose free atoms are spherical, spin-restricted Hartree–Fock ones.", "energies": "Single points on those structures in def2-TZVPD, with no counterpoise correction. ωB97M-V is the main method, and each molecule has the spin that is lowest in it. Open shells are unrestricted, and so is a singlet saddle, pair's complex or molecule with a partly filled d shell, where ωB97X-D3(BJ) finds that lower. Those states were tested for stability only in that functional, from which the others start. The d⁰ molecules of Cr, Ru and Os were tested too, unless a doubt says otherwise, but are taken as open shells only where all four functionals prefer that by 8 kJ/mol or more, since exact exchange favours it. Other singlet molecules are restricted and untested. r²SCAN has no exact exchange, and usually puts barriers too low. Spin–orbit coupling is left out, but for the levels of free O, OH and halogen atoms, which are from separate first-order PBE0 runs in our DFT code.", "CCSD(T)": "On restricted Hartree–Fock orbitals with a frozen core, in def2-TZVPP, plus MP2's change on going to def2-QZVPP. It isn't extrapolated to a complete basis. Transition metals' outer s and p shells, and the d shells of Ga to Br and In to I, are correlated in these valence bases with no counterpoise correction, which overbinds their saddles and complexes (by up to 26 kJ/mol, or 39%, in a few tests in MP2).", "thermal_terms": "Ideal gases at 1 bar, of rigid rotors with unscaled harmonic vibrations, each in one conformer. The entropy of modes under about 100 cm⁻¹ is damped by Grimme's formula. All the methods share these terms.", "rates": "Transition-state theory from the free reactants over each saddle, with Eckart's tunnelling. That is in series with their meeting, as hard spheres 5 Å across, and with the products' parting, by detailed balance with such a meeting (or for a single product, with its falling apart at kT/h). They're forward rates, in the limit of high pressure, with any complex in a steady state. An error of 10 kJ/mol changes one eightfold at 300 °C. The shared entropies' error can be tenfold too, and isn't in the spread."}, "known_errors": ["Against measurements on small molecules, ωB97M-V missed three of our five marks. Its reaction enthalpies are off by 7 kJ/mol on average (8%) in 27 cases with no transition metal, which passed, and by 20 (24%) in 14 with one, which missed. Its 16 rates of abstraction are off threefold on average, which passed. Its 12 other rates are off twentyfold, and their changes between like cases by 106%, which missed. The worst are its only two of transition metals: Ti(NMe2)4 with NH3 is ten million times too slow, for no known reason, and Fe(CO)4 with H2, which changes spin, 20,000 times too fast. Its 20 activation energies are off by 7 kJ/mol (42%), which missed. In that order CCSD(T), which lacks that Ti case, is off by 6%, 16%, elevenfold, eightfold and 21%. Four more cases have no calculated rate. Nearly all the rates are of silanes and germanes, and none is of Mo, W, Ru, Rh or Ir, nor of an exchange between centres, a silylation, an addition to an oxo or a transfer of O.", "In 47 random cases with a rate, most of them small, a separate search from other random starts gave one over ten times higher in 1 (2%), by 300,000 times, and over ten times lower in 2.", "DFT refines only the potential's lowest saddle for a stage, unless that fails. "], "molecules": {"Hf(OH)2Cl2": {"spin": "singlet", "reacting_bonds": ["Hf–Cl 2.35 Å, order 1.05"], "charges_e": ["Hf +0.78"], "dipole_D": 3.84, "symmetry_number": 2}, "H2O": {"spin": "singlet", "reacting_bonds": ["H–O 0.96 Å, order 1.00"], "dipole_D": 2.05, "symmetry_number": 2}, "Hf(OH)3Cl": {"spin": "singlet", "reacting_bonds": ["Hf–O 1.92 Å, order 1.04"], "charges_e": ["Hf +0.83"], "dipole_D": 3.66, "symmetry_number": 3}, "HCl": {"spin": "singlet", "reacting_bonds": ["H–Cl 1.28 Å, order 0.99"], "dipole_D": 1.26, "symmetry_number": 1}}, "reaction_enthalpy_at_298_K_kJ_mol": {"ωB97M-V": 27.8, "PW6B95-D3(BJ)": 31.3, "PBE0-D3(BJ)": 34.7, "r²SCAN-D4": 31.8, "CCSD(T)": 28.0, "range": "6.9 kJ/mol, 22% of their mean size", "signs": "agree"}, "of_which_zero_point_kJ_mol": -9.6, "reaction_entropy_at_298_K_J_mol_K": 5.2, "ωB97M-V_reaction_free_energy_at_1_bar_kJ_mol": {"100 °C": 25.8, "200 °C": 25.0, "300 °C": 24.0, "400 °C": 22.8}, "paths": [{"whole_spin": "singlet", "tries": 276, "path": "The lowest found. A lower one may exist.", "stages": [{"saddle_between": "the reactants' complex and the products' complex, by descents in DFT", "imaginary_mode_cm-1": "227i", "enthalpy_over_the_free_reactants_at_298_K_kJ_mol": {"ωB97M-V": 17.6, "PW6B95-D3(BJ)": 22.3, "PBE0-D3(BJ)": 17.9, "r²SCAN-D4": 10.0, "CCSD(T)": 18.7, "range": "12.3 kJ/mol, 71% of their mean size", "signs": "agree"}, "of_which_zero_point_kJ_mol": -5.6, "entropy_at_298_K_J_mol_K": -142.3, "parting": ["Hf–Cl 2.87 Å, order 0.31", "H–O 1.46 Å, order 0.18"], "forming": ["Hf–O 2.04 Å, order 0.78", "H–Cl 1.39 Å, order 0.74"], "charge_on_the_first_reactants_atoms_e": 0.03, "structure_Å": "Hf 0.00 0.00 0.00; Cl -2.65 0.99 0.47; Cl 2.05 -0.45 -1.09; O -0.71 -1.73 0.36; H -1.20 -2.51 0.65; O 0.52 1.00 1.54; H 0.60 1.47 2.37; O -0.85 1.04 -1.54; H -2.06 1.26 -0.76; H -0.55 1.30 -2.41"}], "lowest_complexes_found": [{"what": "the reactants' complex", "enthalpy_over_the_free_reactants_at_298_K_kJ_mol": {"ωB97M-V": -62.5, "PW6B95-D3(BJ)": -57.5, "PBE0-D3(BJ)": -58.4, "r²SCAN-D4": -63.2, "range": "5.7 kJ/mol, 9% of their mean size", "signs": "agree"}, "entropy_at_298_K_J_mol_K": -142.0, "parting": ["Hf–Cl 2.41 Å, order 0.92", "H–O 0.97 Å, order 0.95"], "forming": ["Hf–O 2.36 Å, order 0.32", "H–Cl 2.62 Å, order 0.03"], "charge_on_the_first_reactants_atoms_e": -0.2}]}], "rates": {"°C": [100, 200, 300, 400], "log10_rate_constant_cm3_per_molecule_and_s": {"ωB97M-V": [-16.3, -15.7, -15.2, -14.8], "PW6B95-D3(BJ)": [-17.0, -16.2, -15.6, -15.2], "PBE0-D3(BJ)": [-16.4, -15.7, -15.2, -14.8], "r²SCAN-D4": [-15.3, -14.8, -14.5, -14.2], "CCSD(T)": [-16.5, -15.8, -15.3, -14.9], "range": [1.7, 1.4, 1.1, 1.0]}, "ωB97M-V_log10_chance_per_collision": [-7.1, -6.4, -6.0, -5.7], "ωB97M-V_limited_at_300_°C_by": "a saddle", "ωB97M-V_tunnelling_factor_at_the_highest_saddle": [1.0, 1.0, 1.0, 1.0]}, "run_times": ["search over shapes, conformers and spins, with the learned potential OrbMol-v2, 4 runs (2 to 8 atoms): 10 to 38 s each on 4 vCPUs (AMD EPYC, Intel Xeon).", "ωB97X-D3(BJ) relaxations and vibrations, and single points in four functionals, in PySCF, 2 runs (7 to 8 atoms): 138 to 300 s each on 8 vCPUs (AMD EPYC).", "ωB97X-D3(BJ) relaxations and vibrations, and single points in four functionals, in PySCF, 2 runs (2 to 3 atoms): 8 to 18 s each on 4 vCPUs (AMD EPYC).", "search for a reaction's path, with the learned potential OrbMol-v2, 2 runs (10 atoms): 211 to 385 s each on 16 vCPUs (AMD EPYC).", "ωB97X-D3(BJ) saddle search and vibrations, and single points in four functionals, in PySCF (10 atoms): 1,252 s on 8 vCPUs (AMD EPYC).", "ωB97X-D3(BJ) relaxation of a complex, its vibrations, and single points in four functionals, in PySCF (10 atoms): 362 s on 8 vCPUs (AMD EPYC).", "CCSD(T) in a triple-zeta basis, and MP2 in that and a quadruple-zeta one, in PySCF (10 atoms): 946 s on 16 vCPUs (AMD EPYC).", "CCSD(T) in a triple-zeta basis, and MP2 in that and a quadruple-zeta one, in PySCF, 2 runs (7 to 8 atoms): 286 to 492 s each on 8 vCPUs (AMD EPYC).", "CCSD(T) in a triple-zeta basis, and MP2 in that and a quadruple-zeta one, in PySCF, 2 runs (2 to 3 atoms): 4 to 5 s each on 4 vCPUs (AMD EPYC)."]}